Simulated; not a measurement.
{"formula": "Fr2KYF6", "space_group": "Fm-3m", "property": "Bader charges", "method": {"name": "r²SCAN, with Bader's analysis of the density", "program": "our DFT code", "known_error": "In our tests on over 100 crystals, our DFT code's and VASP's mean charges of an element differed by 0.01 e in the median, and by about 0.3 e at most, in perchlorates, where our DFT code's match a calculation with all the electrons."}, "notes": ["A Bader charge is not an oxidation state: in a salt it's usually smaller, and in an alloy it also counts how the atoms share the space.", "Our own script averages the atoms' charges, and gives any maximum of the density on a bond between two like atoms of a non-metal or metalloid to those atoms.", "The values leave out spin–orbit coupling.", "The remaining notes are on the crystal's structure and ground state.", "Nearly all the compounds of Fr from which the hull is built are copies of like elements' compounds, so a missing competing phase is likelier than usual.", "The gap of a halide in r²SCAN is typically 25 to 35% too narrow, by our tests.", "With spin–orbit coupling a gap in r²SCAN is usually too narrow, so it needn't be nearer the real one than the gap without."], "values": {"mean_charges_e": {"Fr": 0.93, "K": 0.89, "Y": 2.35, "F": -0.85}, "mean_basin_volumes_Å3": {"Fr": 40.0, "K": 18.4, "Y": 12.1, "F": 17.4}}, "structure": {"cell": {"a": 9.506}, "sites": [["Fr", "8c", 0.25, 0.25, 0.25], ["K", "4a", 0, 0, 0], ["Y", "4b", 0.5, 0.5, 0.5], ["F", "24e", 0.2716, 0, 0]], "relaxed_in": "r²SCAN", "starting_structure": "a guess, made by putting other elements into another crystal's structure, with its cell estimated from like compounds, by learned potentials and a fit to DFT's volumes"}, "ground_state": {"method": "r²SCAN", "program": "our DFT code", "energy_above_hull_meV_per_atom": 0, "magnetic_order": "none"}, "run_times": {"this_property": ["Our DFT code, r²SCAN single point with Bader charges (10 atoms, 6×6×6 k-mesh): 22 s on 4 vCPUs (Intel Xeon)."]}}